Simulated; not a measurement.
{"material": "Im-3m Fe(110) on I-42d AgAlTe₂(110)", "family": "metals on semiconductors and insulators", "design": {"substrate": "AgAlTe2", "film": "Fe", "fit": 1}, "method": "One abrupt interface between two stoichiometric slabs in vacuum, at 0 K, with the film strained to the substrate. Indices are on the axes of each space group's standard setting. Each crystal was relaxed beforehand in r²SCAN+rVV10 in VASP. The learned potential PET-MAD ranked its faces and endings, and with D3 chose the arrangement, and but for magnetic metals and some other magnets set the film's thinning and inner displacements and each slab's far face, which DFT holds as they are. r²SCAN+rVV10 in our DFT code (PAW, 480 eV, dipole correction) relaxed up to 6 Å on each side of the interface, and the same atoms of each slab alone, for up to three pairs of endings. The values are those of the pair with the highest work of separation less the cost of its two cuts, which is the potential's less what the bare slabs gain in DFT. Band edges are those of the unstrained bulk crystals in HSE06, plus any spin–orbit shift from r²SCAN in VASP, lined up by the atoms' potentials in each slab's middle, and followed to the interface along any field there.", "check_against_measurements": {"summary": "The barriers were compared with published measurements on 249 pairs, whatever face was measured and with a pair's two barriers related by its measured gap, and were 0.45 eV off for electrons and 0.53 for holes (root mean square), with the largest misses on wide gaps. Their differences between two substrates under one metal beat predicting none, though for electrons only narrowly without the gaps of over 5 eV, but those between two metals on one substrate didn't: they were 0.44 eV off against 0.38, though 70% of those measured at 0.2 eV or more had the right sign. The works were compared with those of 62 pairs, mostly from liquid drops on ceramics or glass and then raised by 28% (the median by which the solid metals' calculated surface energies exceed their liquids' measured surface tensions), and were 0.76 J/m² too high on average, most of all on nitrides, SiC and diamond, and their differences were worse than predicting none (1.04 against 0.54 J/m²). The dipole is unchecked. Where two metals' barriers were calculated to differ by 0.65 eV or more, the measured difference was typically a third of that, so a ranking of metals is the calculation's, and may not hold in real contacts. The 25 electron barriers that were calculated at 0.6 eV or less, with 1.5 eV or more for holes, were 0.5 eV too low on average. About a fifth of the library was added after this comparison: most of its magnets, ordered alloys and semimetals, every crystal of over 24 atoms, and those with Pr, Nd or a noble gas. Eleven electron barriers with those metals, seven of them Cr's, were then 0.77 eV off, or 0.43 without Cr on BN, which was 2.2 eV too low. Three more were stopped unfinished.", "properties": {"electron barrier": {"bar": "missed, with an error in a change of substrate of 0.63 eV, against a bar of 0.40 and 1.31 for predicting no change", "least_change_taken_as_resolved": "0.65 eV"}, "hole barrier": {"bar": "missed, with an error in a change of substrate of 0.80 eV, against a bar of 0.40 and 1.71 for predicting no change", "least_change_taken_as_resolved": "0.8 eV"}}, "failed": {"a barrier's change between two metals on one substrate": "an error of 0.44 eV, against a bar of 0.40 and 0.38 for predicting no change", "work of separation": "an error in a change of 1.04 J/m², against a bar of 0.45 and 0.54 for predicting no change"}}, "known_limit": "Against measurements of liquid metals on crystals with a gap, this method's works of separation did worse than predicting no change. They are those of ideal, clean faces, and can be many times the measured ones, above all on diamond, SiC and nitrides. Our DFT code often warns that a k-mesh, which is shifted off Γ, lacks the crystal's symmetry. For 107 bulk crystals with that warning, the HSE06 gaps were within 0.1 eV of VASP's. Its effect on the slabs is untested.", "warnings": ["Nothing tests how far the two crystals would react in time, or whether this interface could be grown. Other faces, endings or oxygen contents can give very different values."], "caution": "Some of these results are doubtful; see the notes after them.", "substrate": {"formula": "AgAlTe2", "space_group": "I-42d", "lattice_lengths_A": [6.338, 6.338, 12.03], "face": "(110)", "cells_in_the_ending": 1, "outer_planes_before_relaxing": "AgAlTe₂, AgAlTe₂ at 2.3 Å", "on_the_relaxed_bare_face": "each element's outermost atom lies at a depth of 0.0 Å for Te, 1.3 Å for Al and 1.3 Å for Ag", "hse06_gap_eV": 1.96, "r2scan_rvv10_gap_without_spin_orbit_coupling_eV": 1.71, "spin_orbit_coupling_included": true, "bare_ionisation_energy_eV": 5.51, "bare_electron_affinity_eV": 3.55}, "film": {"formula": "Fe", "space_group": "Im-3m", "lattice_lengths_A": [2.855, 2.855, 2.855], "face": "(110)", "cells_in_the_ending": 1, "outer_planes_before_relaxing": "Fe, Fe at 2.0 Å", "note": "The lattice lengths are the unstrained crystal's, and the bare levels the strained film's.", "bare_work_function_eV": 4.83}, "fit": "9 cells of Fe(110) on 1 of AgAlTe₂(110), with [1-11] along [1-11], in 53.9 Å² and 90 atoms; the film is strained by +4.7% and −0.7% in the plane and −2.2% along its normal", "values": {"electron_barrier_eV": 0.81, "hole_barrier_eV": 1.15, "work_of_separation_J_per_m2": 1.83, "shortest_distance_across_A": 2.38, "interface_dipole_eV": 0.46}, "standard_errors": {}, "definitions": {"electron_barrier_eV": "The substrate's conduction edge less the Fermi level.", "hole_barrier_eV": "The Fermi level less the substrate's valence edge.", "work_of_separation_J_per_m2": "The energy to part the interface into two relaxed slabs, with the film still strained.", "shortest_distance_across_A": "The shortest distance between an atom of the substrate and one of the film.", "interface_dipole_eV": "How far joining raises the film's levels against the substrate's, from where a common vacuum level puts them."}, "search": ["the learned potential PET-MAD, with D3's dispersion, relaxed 32 placings, and has a work of separation of 2.09 J/m² for this one", "AgAlTe₂ ends, before relaxing and in one cell of its face, in AgAlTe₂, AgAlTe₂ at 2.3 Å", "the potential has no spin, and was given Cr in place of Fe", "in the search, ferromagnetic Fe kept its bulk's structure throughout"], "other_endings": [], "bonding": "shortest distance across 2.38 Å (Fe–Al, the film's atom first); contacts within 1.17 times their covalent radii and 0.7 Å of both atoms' shortest: Fe–Al 5.6 per nm² at 2.38–2.74 Å, Fe–Te 14.8 per nm² at 2.56–2.99 Å, Fe–Ag 5.6 per nm² at 2.59–2.79 Å", "structure": {"cell_A": [[7.501, 0.0, 0.0], [-2.146, 7.187, 0.0], [0.0, 0.0, 44.8]], "symbols": "Te Ag Al Te Te Ag Al Te Te Ag Al Te Te Ag Al Te Te Ag Al Te Te Ag Al Te Te Ag Al Te Te Ag Al Te Te Ag Al Te Fe Fe Fe Fe Fe Fe Fe Fe Fe Fe Fe Fe Fe Fe Fe Fe Fe Fe Fe Fe Fe Fe Fe Fe Fe Fe Fe Fe Fe Fe Fe Fe Fe Fe Fe Fe Fe Fe Fe Fe Fe Fe Fe Fe Fe Fe Fe Fe Fe Fe Fe Fe Fe Fe", "substrate_atoms": 36, "positions_from_the_learned_potential_A": [[0.2, 2.84, 7.12], [7.16, 0.5, 8.39], [2.14, 3.8, 8.38], [2.62, 6.29, 7.77], [3.98, 2.7, 9.86], [-0.66, 3.46, 9.67], [3.73, 0.08, 9.94], [-0.85, 6.29, 10.09], [2.86, 6.36, 12.08], [2.68, 3.59, 12.17], [0.0, 0.0, 12.17], [0.08, 2.62, 12.26], [-0.99, 6.22, 14.32], [3.75, -0.0, 14.41], [-1.07, 3.59, 14.41], [3.94, 2.77, 14.5], [0.19, 2.77, 16.56], [0.0, 0.0, 16.65], [2.68, 3.59, 16.65], [2.76, 6.22, 16.74], [3.83, 2.62, 18.8], [-1.07, 3.59, 18.89], [3.75, -0.0, 18.89], [-0.89, 6.36, 18.98], [2.84, 6.42, 21.09], [2.68, 3.68, 21.07], [7.48, 0.05, 21.09], [0.12, 2.66, 21.25], [-1.17, 6.26, 23.32], [1.56, 6.86, 23.64], [6.27, 3.64, 23.24], [3.96, 2.49, 23.25], [-0.27, 3.23, 25.68], [1.48, 0.74, 25.56], [3.57, 2.76, 25.8], [3.14, 5.69, 25.67], [4.32, 2.98, 37.68], [3.54, 4.18, 35.71], [4.32, 2.98, 33.73], [3.54, 4.18, 31.76], [4.32, 2.98, 29.78], [3.54, 4.18, 27.81], [-0.68, 2.98, 37.68], [6.04, 4.18, 35.71], [-0.68, 2.98, 33.73], [6.04, 4.18, 31.76], [-0.68, 2.98, 29.78], [6.04, 4.18, 27.81], [1.82, 2.98, 37.68], [1.04, 4.18, 35.71], [1.82, 2.98, 33.73], [1.04, 4.18, 31.76], [1.82, 2.98, 29.78], [1.04, 4.18, 27.81], [5.87, 0.58, 37.68], [5.09, 1.78, 35.71], [5.87, 0.58, 33.73], [5.09, 1.78, 31.76], [5.87, 0.58, 29.78], [5.09, 1.78, 27.81], [0.86, 0.58, 37.68], [0.09, 1.78, 35.71], [0.86, 0.58, 33.73], [0.09, 1.78, 31.76], [0.86, 0.58, 29.78], [0.09, 1.78, 27.81], [3.36, 0.58, 37.68], [2.59, 1.78, 35.71], [3.36, 0.58, 33.73], [2.59, 1.78, 31.76], [3.36, 0.58, 29.78], [2.59, 1.78, 27.81], [2.77, 5.37, 37.68], [1.99, 6.57, 35.71], [2.77, 5.37, 33.73], [1.99, 6.57, 31.76], [2.77, 5.37, 29.78], [1.99, 6.57, 27.81], [5.27, 5.37, 37.68], [4.49, 6.57, 35.71], [5.27, 5.37, 33.73], [4.49, 6.57, 31.76], [5.27, 5.37, 29.78], [4.49, 6.57, 27.81], [0.27, 5.37, 37.68], [-0.51, 6.57, 35.71], [0.27, 5.37, 33.73], [-0.51, 6.57, 31.76], [0.27, 5.37, 29.78], [-0.51, 6.57, 27.81]], "relaxed_positions_A": [[0.2, 2.84, 7.12], [7.16, 0.5, 8.39], [2.14, 3.8, 8.38], [2.62, 6.29, 7.77], [3.98, 2.7, 9.86], [-0.66, 3.46, 9.67], [3.73, 0.08, 9.94], [-0.85, 6.29, 10.09], [2.86, 6.36, 12.08], [2.68, 3.59, 12.17], [0.0, 0.0, 12.17], [0.08, 2.62, 12.26], [-0.99, 6.22, 14.32], [3.75, 0.0, 14.41], [-1.07, 3.59, 14.41], [3.94, 2.77, 14.5], [0.19, 2.77, 16.56], [0.0, 0.0, 16.65], [2.68, 3.59, 16.65], [2.76, 6.22, 16.74], [3.83, 2.62, 18.8], [-1.07, 3.59, 18.89], [3.75, 0.0, 18.89], [-0.89, 6.36, 18.98], [2.85, 6.34, 21.04], [2.6, 3.61, 21.07], [7.49, 0.01, 21.13], [0.02, 2.63, 21.25], [-1.23, 6.18, 23.36], [1.51, 6.75, 23.53], [6.13, 3.54, 23.28], [3.79, 2.41, 23.29], [-0.4, 3.0, 25.67], [1.62, 0.64, 25.63], [3.46, 2.81, 25.86], [3.03, 5.62, 25.66], [4.45, 3.01, 37.71], [3.68, 4.21, 35.74], [4.45, 3.01, 33.76], [3.69, 4.21, 31.77], [4.48, 3.01, 29.78], [3.71, 4.23, 27.86], [-0.55, 3.01, 37.71], [6.18, 4.21, 35.74], [-0.55, 3.01, 33.76], [6.19, 4.2, 31.76], [-0.52, 3.02, 29.73], [6.2, 4.29, 27.76], [1.95, 3.01, 37.71], [1.18, 4.21, 35.74], [1.95, 3.01, 33.76], [1.19, 4.21, 31.77], [1.97, 3.04, 29.77], [1.24, 4.25, 27.62], [6.0, 0.61, 37.71], [5.23, 1.81, 35.74], [6.0, 0.61, 33.76], [5.24, 1.81, 31.76], [6.02, 0.64, 29.73], [5.29, 1.9, 27.68], [1.0, 0.61, 37.71], [0.23, 1.81, 35.74], [1.0, 0.61, 33.76], [0.23, 1.83, 31.77], [1.02, 0.61, 29.81], [0.34, 1.72, 27.81], [3.5, 0.61, 37.71], [2.73, 1.81, 35.74], [3.5, 0.61, 33.76], [2.73, 1.82, 31.78], [3.52, 0.6, 29.82], [2.82, 1.75, 27.89], [2.91, 5.41, 37.71], [2.13, 6.6, 35.74], [2.91, 5.41, 33.76], [2.14, 6.6, 31.79], [2.93, 5.44, 29.77], [2.1, 6.74, 27.77], [5.41, 5.41, 37.71], [4.63, 6.6, 35.74], [5.41, 5.41, 33.76], [4.64, 6.62, 31.76], [5.43, 5.42, 29.77], [4.65, 6.6, 27.71], [0.41, 5.41, 37.71], [-0.37, 6.6, 35.74], [0.41, 5.41, 33.76], [-0.36, 6.59, 31.78], [0.44, 5.37, 29.78], [-0.36, 6.57, 27.9]], "largest_force_eV_per_A": 0.059}, "notes_on_the_results": {"warnings": ["The joined cell has rearranged, moving an atom of Ag in AgAlTe₂ by 1.7 Å, and another search could end elsewhere."]}, "run_times": ["structure search with the learned potential PET-MAD and D3 (90 atoms): 121 s on 16 vCPUs (Intel Xeon).", "r²SCAN+rVV10 potentials and edges of a bulk crystal in our DFT code (8 atoms): 5 s on 16 vCPUs (AMD EPYC).", "HSE06 band edges of a bulk crystal in our DFT code (8 atoms): 17 s on 16 vCPUs (AMD EPYC).", "r²SCAN+rVV10 relaxation of a slab in our DFT code, 3 runs (36 to 90 atoms): 28 to 1,189 s each on 16 vCPUs (AMD EPYC).", "r²SCAN+rVV10 single point of a slab in our DFT code (90 atoms): 501 s on 60 vCPUs (Intel Xeon).", "r²SCAN+rVV10 single point of a slab in our DFT code, 2 runs (36 to 54 atoms): 134 to 252 s each on 16 vCPUs (AMD EPYC, Intel Xeon)."]}